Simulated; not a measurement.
{"formula": "Fr3H2Br", "space_group": "P-3m1", "property": "orbital make-up of the electronic states", "method": {"name": "r²SCAN+rVV10, with Löwdin's projections of the states", "program": "our DFT code", "known_error": "In our tests on 61 crystals, our DFT code and VASP agreed within 0.05 eV on a centre and 1 point on a share nine times in ten, but another choice of orbitals often changes a share by 10 to 60% of itself, and typically moves a centre by 0.1 eV, or by 0.3 for an early metal's d and 0.7 for a metal's p."}, "notes": ["Our DFT code projects the states on free atoms' orbitals, made orthogonal by Löwdin's method, and our own script averages over energy, so counts and shares are approximate.", "A shell's centre is the mean energy of the middle 80% of its filled states, over all its element's atoms, and its marks are the means around their 10% and 90% points. Its count includes its share of the bonds, so a formally empty shell has one too.", "Energies are from the valence-band top, and states are counted down to −12 eV, or −17 for Br 4p. A shell may have gaps between its marks, so its centre is a mean and needn't be a level. Weight in a distant band can pull a mark far out, and the centre too.", "The shares of the highest filled and the lowest empty state are means over any states that are degenerate with them. Those within 0.3 eV can differ, since a flatter band nearby can outweigh that state.", "These states are calculated without spin–orbit coupling, which would split Br 4p.", "The remaining notes are on the crystal's structure and ground state.", "Nearly all the compounds of Fr from which the hull is built are copies of like elements' compounds, so a missing competing phase is likelier than usual.", "The gap in r²SCAN+rVV10 is typically 20 to 30% too narrow, by our tests."], "caution": "Some of these results are doubtful; see the notes after them.", "values": {"filled_shells": {"H 1s": {"electrons_per_atom": 1.6, "centre_eV": -0.41, "lower_mark_eV": -1.4, "upper_mark_eV": -0.1}, "Br 4p": {"electrons_per_atom": 5.8, "centre_eV": -2.2, "lower_mark_eV": -2.6, "upper_mark_eV": -2.0}}, "shares_within_0.3_eV_of_the_valence_band_top_percent": {"H 1s": 82, "Br 4p": 2, "the rest": 17}, "shares_within_0.3_eV_of_the_conduction_band_bottom_percent": {"Br 4p": 1, "H 1s": 1, "the rest": 99}, "shares_of_the_highest_filled_state_percent": {"H 1s": 86, "Br 4p": 2, "the rest": 12}, "shares_of_the_lowest_empty_state_percent": {"the rest": 100}}, "structure": {"cell": {"a": 4.735, "c": 11.801}, "sites": [["Fr", "1a", 0, 0, 0], ["Fr", "2d", "1/3", "2/3", 0.2984], ["H", "2d", "1/3", "2/3", 0.8504], ["Br", "1b", 0, 0, 0.5]], "relaxed_in": "r²SCAN+rVV10", "starting_structure": "a guess, made by putting other elements into another crystal's structure, with its cell estimated from like compounds, by learned potentials and a fit to DFT's volumes"}, "ground_state": {"method": "r²SCAN+rVV10", "program": "our DFT code", "energy_above_hull_meV_per_atom": 30, "magnetic_order": "none"}, "notes_on_the_results": {"notes": ["The rest of the states lies in shells that aren't named, such as most elements' outer s, or in no orbital, as between the atoms. At the conduction-band bottom it is so large that the named shells are a poor description. Most metals' empty p shells aren't projected on, so their neighbours' counts and shares take in part of that weight."]}, "run_times": {"this_property": ["Our DFT code, r²SCAN+rVV10 single point with density of states (6 atoms, 108 k-points, 980-point k-mesh for the density of states): 19 s on 16 vCPUs (Intel Xeon)."]}}